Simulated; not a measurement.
{"property": "local vibrational modes of a defect", "host": "crystalline InGaZnO₄, with Ga and Zn ordered in rows", "formula": "InGaZnO4", "defect": "S on a site of O", "symbol": "S_O", "charge": "0", "space_group_of_the_host": "P2/m", "series": ["Local modes of an atom on a site of O in crystalline InGaZnO₄, with Ga and Zn ordered in rows", "Local modes of S_O in crystalline InGaZnO₄, with Ga and Zn ordered in rows, by charge", "Local modes of S_O(0) across hosts"], "method": "Every value is calculated by DFT, and not measured, in the plane-wave PAW program VASP 6.6.1, and is in the meta-GGA r²SCAN unless it's under another method's name. The cell has 84 sites, on the lattice of r²SCAN in our DFT code, with one mean-value k-point, a cutoff of 500 eV and the PAW files Ga_d_GW, In_d, O_GW_new, S_GW and Zn_GW. Each run began with a rough one in PBEsol. The form and spin that it starts from were the lowest at this charge in HSE06, in a search of many sites, shapes and spins in our DFT code, in which this charge is stable for some Fermi levels. That leaves out states whose carrier spreads into the host's bands. Such a search misses a lower form in about 4% of cases. r²SCAN relaxed that start, and moved the light atom (S#1) by ±0.02 Å along three axes. The other force constants began as the perfect supercell's in r²SCAN, with guessed springs for new bonds. Those that a local mode needs were then calculated, by further moves along it, until at least 95% of it lay along calculated moves. That analysis is by our own code. To compare methods, the screened hybrid HSE06 and the GGAs PBEsol and RPBE were each set to relax the defect in that cell, and to move one light atom there along its stiffest axis. All keep that one lattice. Each method's own would change its values. There is no dispersion term, spin–orbit coupling, temperature or zero-point expansion of the lattice.", "lab_check": "For modes of heavier atoms, r²SCAN passed a check against 45 measured lines in semiconductors, with none in an oxide. It found no mode for one. Its harmonic values of the rest were 2.0% off on average and 9% at worst, and its changes between defects in one host were 8% off, with the right sign in 269 of the 270 that were over 3%. HSE06 was about 2% off, and PBEsol and RPBE 3 to 4% too low. Over both H and heavier atoms, 45 isotope shifts were 4.6% off. Most of the measured lines were read in abstracts, reviews and tables, and no mode in a gap of the host's bands was among them.", "known_error": "In 95 defects in oxides, nitrides and other crystals with wide gaps, a cell of about twice this size changed local modes by 0.5% on average and 2.6% at most, but for one that relaxed otherwise. A 2×2×2 k-mesh changed those of about 120 defects by 0.2% on average and 3% at most. Harder PAW files at 950 eV changed 115 defects' modes by 0.5% on average and 7% at most. Moving every atom changed three defects' by at most 0.2%. A mode near a band's edge can count as local in one cell and not in another, and one can be missed if it's weakly localised, above all in a gap, or if it lies mostly on a displaced neighbour. Under 1,000 cm⁻¹ HSE06's values, which come from its forces, are now and then rough. ", "definitions": "A local mode here lies outside the perfect crystal's phonon bands (over 1% above their top, or in a gap and 2.5% clear of them), and has at least 30% of its kinetic energy on the light atoms and their neighbours. The defect's other atoms may have modes of their own, which are given apart, and only where they were calculated and lie over 2% above the bands. The point group is that of the atoms within about 3 Å of the defect, to 0.05 Å. Modes that it makes degenerate are given as one, at their mean, since the cell's shape and its k-points can split them, and can lower the point group too. Wavenumbers are harmonic unless they're called anharmonic, and are for each element's commonest isotope. Whether a mode shows in infrared absorption or Raman scattering isn't calculated. A light atom's force constants and own wavenumbers are with every other atom held, along its three principal axes, and aren't lines of a spectrum. Its quartiles are those of the wavenumbers among which its kinetic energy along that axis is shared once all atoms move. Inside the host's bands these are rough, since they rest mostly on the perfect crystal's force constants, and are no sharp lines. A small v is a vacancy.", "notes": ["In the search r²SCAN preferred a somewhat different structure, so in r²SCAN this one may be metastable."], "structure_in_r²SCAN": {"shape": "One S lies on a 4-fold site of O, with 1 Ga at 2.22 Å and 3 In at 2.45 to 2.47 Å.", "point_group": "Cs", "atoms_Å": {"S#1": "0.000 0.000 0.000", "Ga#2": "0.046 0.033 2.222", "In#3": "0.029 2.004 -1.401", "In#4": "1.763 -0.987 -1.390", "In#5": "-1.732 -0.996 -1.445"}, "largest_force_left_eV/Å": 0.004}, "electrons_in_r²SCAN": {"net_spin_μB": 0, "least_gap_within_one_spin_at_the_k_point_eV": 2.88, "energies_of_other_net_spins_above_it_unrelaxed_eV": {"2 μB": 2.9}}, "top_of_the_host's_phonon_bands_in_r²SCAN": "697 cm⁻¹, from the force constants of a perfect cell of 168 sites. Those lack the long-range field of the longest longitudinal optical waves, which may lie higher, or in a gap. Without that field a gap among the optical bands can also close, and a mode in it then isn't listed.", "local_modes": "In r²SCAN none was found about S#1, whose motion is shared among the host's own modes, or only weakly localised.", "light_atoms_in_r²SCAN": [{"atom": "S#1", "neighbours_Å": {"Ga#2": 2.223, "In#3": 2.446, "In#4": 2.453, "In#5": 2.466}, "principal_axes": [{"axis": "0.02 0.01 1.00", "force_constant_eV/Å²": 23.6, "own_wavenumber_cm⁻¹": 448, "quartiles_cm⁻¹": [410, 460, 500]}, {"axis": "-0.43 0.90 0.00", "force_constant_eV/Å²": 10.6, "own_wavenumber_cm⁻¹": 300, "quartiles_cm⁻¹": [270, 310, 310]}, {"axis": "0.90 0.43 -0.02", "force_constant_eV/Å²": 10.1, "own_wavenumber_cm⁻¹": 292, "quartiles_cm⁻¹": [260, 300, 310]}]}], "own_wavenumber_of_S#1_along_its_stiffest_axis": {"by_method_cm⁻¹": {"r²SCAN": 448, "HSE06": 447, "PBEsol": 434, "RPBE": 447}, "methods'_range_as_%_of_their_mean": 3.1}, "bonds_by_method_Å": {"S#1–Ga#2": {"r²SCAN": 2.223, "HSE06": 2.227, "PBEsol": 2.225, "RPBE": 2.221}}, "host_crystal": {"primitive_cell_Å": ["6.6346 0.0248 0.0275", "-1.6479 2.8543 0.0000", "1.6985 0.9806 8.6074"], "supercell_matrices": {"84 sites": [[1, 2, -1], [0, -2, -1], [-1, 2, 0]]}}, "run_times": ["r²SCAN relaxation, force constants and local modes, in VASP, in the small cell (84 atoms): 2,854 s on 16 vCPUs (AMD EPYC).", "HSE06 relaxation and displacements, in VASP, in the small cell (84 atoms): 3,954 s on 32 vCPUs (Intel Xeon).", "PBEsol relaxation and displacements, in VASP, in the small cell (84 atoms): 606 s on 16 vCPUs (AMD EPYC).", "RPBE relaxation and displacements, in VASP, in the small cell (84 atoms): 926 s on 16 vCPUs (Intel Xeon).", "r²SCAN single point at another spin, in VASP, in the small cell (84 atoms): 737 s on 16 vCPUs (AMD EPYC)."]}